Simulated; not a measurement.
{"material": "P4₂/mnm MnF₂(100) on Pm-3m CsAu(110)", "family": "junctions of semiconductors and insulators", "design": {"substrate": "CsAu", "film": "MnF2", "fit": 1}, "method": "One abrupt interface between two stoichiometric slabs in vacuum, at 0 K, with the film strained to the substrate. Indices are on the axes of each space group's standard setting. Each crystal was relaxed beforehand in r²SCAN+rVV10 in VASP. The learned potential PET-MAD ranked its faces and endings, and with D3 chose the arrangement, and but for magnetic metals and some other magnets set the film's thinning and inner displacements and each slab's far face, which DFT holds as they are. r²SCAN+rVV10 in our DFT code (PAW, 480 eV, dipole correction) relaxed up to 6 Å on each side of the interface, and the same atoms of each slab alone, for up to three pairs of endings. The values are those of the pair with the highest work of separation less the cost of its two cuts, which is the potential's less what the bare slabs gain in DFT. Band edges are those of the unstrained bulk crystals in HSE06, plus any spin–orbit shift from r²SCAN in VASP, lined up by the atoms' potentials in each slab's middle, and followed to the interface along any field there.", "check_against_measurements": {"summary": "The valence offsets were compared with published measurements on 103 pairs, whatever face was measured, and the conduction offsets on 40, many of them derived from measured gaps. They were 0.91 and 0.93 eV off (root mean square). Half of the valence offsets were within 0.38 eV, but 19 missed by over 1 eV, and the worst by 3.9 eV. Sorted afterwards, those with a face that is said to be made neutral by a partly filled plane, or with a warning of a field, did no better than predicting no change, and those with a gap of over 6 eV were about 1.2 eV off. The work and the dipole are unchecked. About a fifth of the library was added after this comparison: most of its magnets, ordered alloys and semimetals, every crystal of over 24 atoms, and those with Pr, Nd or a noble gas.", "properties": {"valence offset": {"bar": "missed, with a mean error in a change of 0.92 eV, against a bar of 0.35 and 1.76 for predicting no change", "least_change_taken_as_resolved": "0.95 eV"}, "conduction offset": {"bar": "missed, with a mean error in a change of 0.70 eV, against a bar of 0.35 and 1.42 for predicting no change", "least_change_taken_as_resolved": "0.95 eV"}}}, "warnings": ["HSE06 can miss a magnet's gap by over 1 eV. It makes those of iron(III)'s and chromium(III)'s oxides too wide, and those of manganese(II)'s compounds too narrow.", "Nothing tests how far the two crystals would react in time, or whether this interface could be grown. Other faces, endings or oxygen contents can give very different values."], "substrate": {"formula": "CsAu", "space_group": "Pm-3m", "lattice_lengths_A": [4.21, 4.21, 4.21], "face": "(110)", "cells_in_the_ending": 1, "outer_planes_before_relaxing": "CsAu, CsAu at 3.0 Å", "on_the_relaxed_bare_face": "each element's outermost atom lies at a depth of 0.0 Å for Cs and 0.2 Å for Au", "hse06_gap_eV": 1.07, "r2scan_rvv10_gap_without_spin_orbit_coupling_eV": 1.21, "spin_orbit_coupling_included": true, "bare_ionisation_energy_eV": 3.42, "bare_electron_affinity_eV": 2.35}, "film": {"formula": "MnF2", "space_group": "P4_2/mnm", "lattice_lengths_A": [4.835, 4.835, 3.29], "face": "(100)", "cells_in_the_ending": 1, "outer_planes_before_relaxing": "F, Mn at 0.9 Å, F at 1.9 Å, F at 2.4 Å", "on_the_relaxed_bare_face": "each element's outermost atom lies at a depth of 0.0 Å for F and 0.9 Å for Mn", "space_group_note": "The group is that without the spins. The cell was relaxed in a magnetic order of lower symmetry.", "note": "The lattice lengths are the unstrained crystal's, and the bare levels the strained film's.", "hse06_gap_eV": 4.82, "r2scan_rvv10_gap_without_spin_orbit_coupling_eV": 2.88, "spin_orbit_coupling_included": false, "bare_ionisation_energy_eV": 7.31, "bare_electron_affinity_eV": 2.49}, "fit": "3 cells of MnF₂(100) on 2 of CsAu(110), with [01-1] along [1-10], in 50.1 Å² and 104 atoms; the film is strained by +4.5% and +0.5% in the plane and −2.8% along its normal", "values": {"valence_offset_eV": -2.08, "conduction_offset_eV": 1.66, "work_of_separation_J_per_m2": 0.5, "shortest_distance_across_A": 2.72, "interface_dipole_eV": 1.81, "alignment": "straddling (type I), with the lower conduction edge in CsAu and the higher valence edge in CsAu"}, "standard_errors": {}, "definitions": {"valence_offset_eV": "The film's valence edge less the substrate's.", "conduction_offset_eV": "The film's conduction edge less the substrate's.", "work_of_separation_J_per_m2": "The energy to part the interface into two relaxed slabs, with the film still strained.", "shortest_distance_across_A": "The shortest distance between an atom of the substrate and one of the film.", "interface_dipole_eV": "How far joining raises the film's levels against the substrate's, from where a common vacuum level puts them."}, "search": ["the learned potential PET-MAD, with D3's dispersion, relaxed 32 placings, and has a work of separation of 0.67 J/m² for this one", "CsAu ends, before relaxing and in one cell of its face, in CsAu, CsAu at 3.0 Å", "MnF₂ ends, before relaxing and in one cell of its face, in F, Mn at 0.9 Å, F at 1.9 Å, F at 2.4 Å", "the potential has no spin, and was given Zn in place of Mn", "in the search, magnetic MnF₂ kept its bulk's structure throughout"], "other_endings": [], "bonding": "shortest distance across 2.72 Å (Mn–Au, the film's atom first); contacts within 1.17 times their covalent radii and 0.7 Å of both atoms' shortest: Mn–Au 4.0 per nm² at 2.72–2.86 Å, F–Cs 10.0 per nm² at 2.83–3.41 Å, Mn–Cs 2.0 per nm² at 3.54 Å", "magnetism": ["bulk MnF₂ is antiferromagnetic, with 4.6 µB on Mn, which came lowest from 7 collinear starts in VASP's r²SCAN before it was relaxed, by 15 meV for each magnetic atom; longer and non-collinear orders weren't tried, and the real crystal's may differ", "in our DFT code's spheres, which differ from VASP's, its magnetic atoms nearest the interface have 4.1 to 4.2 µB on Mn, against 4.1 µB on Mn at the bare face; inside the slab they have 4.2 µB on Mn", "MnF₂'s cells are counted as magnetic ones, and its slab's moments needn't cancel", "with spins started as in the bulk, the joined cell has 0.0 µB, and its parts 0.0"], "moments_of_the_structures_atoms_bohr_magnetons": [0.0, 0.0, 0.0, 0.0, 0.0, 0.0, 0.0, 0.0, 0.0, 0.0, 0.0, 0.0, 0.01, 0.0, 0.0, 0.03, 0.0, 0.0, 0.0, 0.0, 0.0, 0.0, 0.0, 0.0, 0.0, 0.0, 0.0, 0.0, 0.01, 0.0, 0.0, 0.03, -0.06, -4.16, -0.01, 0.01, 4.18, 0.02, -0.02, -4.18, -0.02, 0.02, 4.18, 0.02, -0.02, -4.18, -0.02, 0.02, 4.18, 0.03, -0.02, -4.23, -0.0, 0.02, 4.15, 0.06, -0.06, -4.16, -0.01, 0.01, 4.18, 0.02, -0.02, -4.18, -0.02, 0.02, 4.18, 0.02, -0.02, -4.18, -0.02, 0.02, 4.18, 0.02, -0.03, -4.11, -0.03, 0.0, 4.06, 0.06, -0.06, -4.16, -0.01, 0.01, 4.18, 0.02, -0.02, -4.18, -0.02, 0.02, 4.18, 0.02, -0.02, -4.18, -0.02, 0.02, 4.18, 0.02, -0.02, -4.14, -0.0, 0.02, 4.1, 0.06], "structure": {"cell_A": [[0.0, 5.953, 0.0], [-8.42, 0.0, 0.0], [0.0, 0.0, 56.0]], "symbols": "Cs Au Cs Au Cs Au Cs Au Cs Au Cs Au Cs Au Cs Au Cs Au Cs Au Cs Au Cs Au Cs Au Cs Au Cs Au Cs Au F Mn F F Mn F F Mn F F Mn F F Mn F F Mn F F Mn F F Mn F F Mn F F Mn F F Mn F F Mn F F Mn F F Mn F F Mn F F Mn F F Mn F F Mn F F Mn F F Mn F F Mn F F Mn F F Mn F F Mn F", "substrate_atoms": 32, "positions_from_the_learned_potential_A": [[-4.21, 2.98, 7.38], [-2.11, 0.0, 7.56], [-4.21, 0.0, 10.43], [-2.11, 2.98, 10.34], [-4.21, 2.98, 13.35], [-2.1, 0.0, 13.35], [-4.21, 0.0, 16.33], [-2.1, 2.98, 16.33], [-4.21, 2.98, 19.31], [-2.1, 0.0, 19.31], [-4.21, 0.0, 22.28], [-2.1, 2.98, 22.28], [-4.26, 2.93, 25.23], [-2.0, 5.95, 25.15], [-4.16, 5.77, 27.95], [-2.25, 2.7, 27.96], [-8.42, 2.98, 7.38], [-6.32, 0.0, 7.56], [-0.0, 0.0, 10.43], [-6.32, 2.98, 10.34], [0.0, 2.98, 13.35], [-6.31, 0.0, 13.35], [0.0, 0.0, 16.33], [-6.31, 2.98, 16.33], [0.0, 2.98, 19.31], [-6.31, 0.0, 19.31], [0.0, 0.0, 22.28], [-6.31, 2.98, 22.28], [-8.38, 2.98, 25.44], [-6.41, 5.94, 25.21], [-8.22, 0.2, 28.69], [-6.01, 3.05, 28.75], [-5.74, 3.55, 48.62], [-6.59, 5.32, 47.7], [-4.64, 5.11, 46.78], [-7.45, 4.12, 46.27], [-3.79, 0.36, 45.35], [-5.74, 0.58, 44.43], [-5.74, 3.55, 43.92], [-6.59, 5.32, 43.0], [-4.64, 5.11, 42.08], [-7.45, 4.12, 41.57], [-3.79, 0.36, 40.65], [-5.74, 0.58, 39.73], [-5.74, 3.55, 39.22], [-6.59, 5.32, 38.3], [-4.64, 5.11, 37.38], [-7.45, 4.12, 36.87], [-3.79, 0.36, 35.95], [-5.74, 0.58, 35.02], [-5.74, 3.55, 34.52], [-6.59, 5.32, 33.6], [-4.64, 5.11, 32.67], [-7.45, 4.12, 32.17], [-6.59, 2.35, 31.24], [-5.74, 0.58, 30.32], [-0.13, 5.54, 48.62], [-0.98, 1.35, 47.7], [-7.45, 1.14, 46.78], [-1.83, 0.15, 46.27], [-6.59, 2.35, 45.35], [-0.13, 2.56, 44.43], [-0.13, 5.54, 43.92], [-0.98, 1.35, 43.0], [-7.45, 1.14, 42.08], [-1.83, 0.15, 41.57], [-6.59, 2.35, 40.65], [-0.13, 2.56, 39.73], [-0.13, 5.54, 39.22], [-0.98, 1.35, 38.3], [-7.45, 1.14, 37.38], [-1.83, 0.15, 36.87], [-6.59, 2.35, 35.95], [-0.13, 2.56, 35.02], [-0.13, 5.54, 34.52], [-0.98, 1.35, 33.6], [-7.45, 1.14, 32.67], [-1.83, 0.15, 32.17], [-0.98, 4.33, 31.24], [-0.13, 2.56, 30.32], [-2.94, 1.57, 48.62], [-3.79, 3.34, 47.7], [-1.83, 3.12, 46.78], [-4.64, 2.13, 46.27], [-0.98, 4.33, 45.35], [-2.94, 4.54, 44.43], [-2.94, 1.57, 43.92], [-3.79, 3.34, 43.0], [-1.83, 3.12, 42.08], [-4.64, 2.13, 41.57], [-0.98, 4.33, 40.65], [-2.94, 4.54, 39.73], [-2.94, 1.57, 39.22], [-3.79, 3.34, 38.3], [-1.83, 3.12, 37.38], [-4.64, 2.13, 36.87], [-0.98, 4.33, 35.95], [-2.94, 4.54, 35.02], [-2.94, 1.57, 34.52], [-3.79, 3.34, 33.6], [-1.83, 3.12, 32.67], [-4.64, 2.13, 32.17], [-3.79, 0.36, 31.24], [-2.94, 4.54, 30.32]], "relaxed_positions_A": [[-4.21, 2.98, 7.38], [-2.11, 0.0, 7.56], [-4.21, 0.0, 10.43], [-2.11, 2.98, 10.34], [-4.21, 2.98, 13.35], [-2.1, 0.0, 13.35], [-4.21, 0.0, 16.33], [-2.1, 2.98, 16.33], [-4.21, 2.98, 19.31], [-2.1, 0.0, 19.31], [-4.21, 0.0, 22.28], [-2.1, 2.98, 22.28], [-4.19, 3.01, 25.24], [-1.99, 5.99, 25.2], [-4.25, 6.0, 27.92], [-2.07, 2.98, 28.26], [-8.42, 2.98, 7.38], [-6.32, 0.0, 7.56], [-0.0, 0.0, 10.43], [-6.32, 2.98, 10.34], [0.0, 2.98, 13.35], [-6.31, 0.0, 13.35], [0.0, 0.0, 16.33], [-6.31, 2.98, 16.33], [0.0, 2.98, 19.31], [-6.31, 0.0, 19.31], [0.0, 0.0, 22.28], [-6.31, 2.98, 22.28], [-8.4, 3.02, 25.35], [-6.42, 5.98, 25.19], [-8.37, 0.14, 28.47], [-6.26, 3.11, 28.48], [-5.85, 3.43, 48.47], [-6.7, 5.2, 47.55], [-4.74, 4.99, 46.63], [-7.55, 4.0, 46.12], [-3.89, 0.24, 45.2], [-5.85, 0.46, 44.28], [-5.85, 3.43, 43.77], [-6.7, 5.2, 42.85], [-4.74, 4.99, 41.93], [-7.55, 4.0, 41.42], [-3.89, 0.24, 40.5], [-5.85, 0.46, 39.58], [-5.85, 3.43, 39.07], [-6.7, 5.2, 38.15], [-4.74, 4.99, 37.23], [-7.55, 4.0, 36.72], [-3.89, 0.24, 35.8], [-5.83, 0.44, 34.9], [-5.92, 3.43, 34.31], [-6.74, 5.2, 33.39], [-4.73, 5.0, 32.68], [-7.65, 4.14, 31.75], [-6.65, 2.26, 31.04], [-5.64, 0.49, 30.41], [-0.23, 5.42, 48.47], [-1.09, 1.23, 47.55], [-7.55, 1.02, 46.63], [-1.94, 0.03, 46.12], [-6.7, 2.23, 45.2], [-0.23, 2.44, 44.28], [-0.23, 5.42, 43.77], [-1.09, 1.23, 42.85], [-7.55, 1.02, 41.93], [-1.94, 0.03, 41.42], [-6.7, 2.23, 40.5], [-0.23, 2.44, 39.58], [-0.23, 5.42, 39.07], [-1.09, 1.23, 38.15], [-7.55, 1.02, 37.23], [-1.94, 0.03, 36.72], [-6.7, 2.23, 35.8], [-0.24, 2.47, 34.89], [-0.18, 5.44, 34.39], [-0.99, 1.26, 33.43], [-7.37, 1.12, 32.67], [-1.94, -0.04, 32.24], [-1.27, 3.84, 30.87], [-0.27, 2.08, 30.61], [-3.04, 1.45, 48.47], [-3.89, 3.22, 47.55], [-1.94, 3.0, 46.63], [-4.74, 2.01, 46.12], [-1.09, 4.21, 45.2], [-3.04, 4.42, 44.28], [-3.04, 1.45, 43.77], [-3.89, 3.22, 42.85], [-1.94, 3.0, 41.93], [-4.74, 2.01, 41.42], [-1.09, 4.21, 40.5], [-3.04, 4.42, 39.58], [-3.04, 1.45, 39.07], [-3.89, 3.22, 38.15], [-1.94, 3.0, 37.23], [-4.74, 2.01, 36.72], [-1.09, 4.21, 35.8], [-3.03, 4.41, 34.95], [-3.05, 1.44, 34.34], [-3.92, 3.22, 33.57], [-2.03, 2.98, 32.53], [-4.68, 2.22, 31.94], [-3.81, 0.36, 31.44], [-2.76, 5.09, 30.13]], "largest_force_eV_per_A": 0.049}, "run_times": ["structure search with the learned potential PET-MAD and D3 (104 atoms): 115 s on 16 vCPUs (AMD EPYC).", "r²SCAN+rVV10 potentials and edges of a bulk crystal in our DFT code, 2 runs (2 to 6 atoms): 4 to 6 s each on 16 vCPUs (AMD EPYC).", "HSE06 band edges of a bulk crystal in our DFT code, 2 runs (2 to 6 atoms): 5 to 20 s each on 16 vCPUs (AMD EPYC, Intel Xeon).", "r²SCAN+rVV10 relaxation of a slab in our DFT code, 4 runs (32 to 104 atoms): 21 to 1,891 s each on 16 vCPUs (AMD EPYC, Intel Xeon).", "r²SCAN+rVV10 single point of a slab in our DFT code (104 atoms): 141 s on 60 vCPUs (Intel Xeon).", "r²SCAN+rVV10 single point of a slab in our DFT code, 2 runs (32 to 72 atoms): 23 to 84 s each on 16 vCPUs (AMD EPYC)."]}